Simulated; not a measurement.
{"formula": "Zr20Ge13", "space_group": "P2/m", "property": "Bader charges", "method": {"name": "r²SCAN, with Bader's analysis of the density", "program": "our DFT code", "known_error": "In our tests on over 100 crystals, our DFT code's and VASP's mean charges of an element differed by 0.01 e in the median, and by about 0.3 e at most, in perchlorates, where our DFT code's match a calculation with all the electrons."}, "notes": ["Sites are numbered by element in the order of the structure's list, and are given only where an element's atoms differ by 0.05 e or more.", "A Bader charge is not an oxidation state: in a salt it's usually smaller, and in an alloy it also counts how the atoms share the space.", "Our own script averages the atoms' charges, and gives any maximum of the density on a bond between two like atoms of a non-metal or metalloid to those atoms.", "Electrons between the atoms, as in an electride, count as an atom's unless the density has a maximum there."], "values": {"mean_charges_e": {"Zr": 1.18, "Ge": -1.81}, "charges_of_unlike_sites_e": {"Zr1": 1.08, "Zr2": 1.08, "Zr3": 1.07, "Zr4": 1.07, "Zr5": 1.32, "Zr6": 1.18, "Zr7": 1.18, "Zr8": 1.31, "Ge1": -1.65, "Ge2": -1.75, "Ge3": -1.91, "Ge4": -1.75, "Ge5": -1.9}, "mean_basin_volumes_Å3": {"Zr": 16.6, "Ge": 24.6}}, "structure": {"cell": {"a": 5.674, "b": 14.08, "c": 8.142, "beta": 90.02}, "sites": [["Zr", "2i", 0, 0.3339, 0], ["Zr", "2j", 0.5, 0.3355, 0], ["Zr", "2k", 0, 0.1672, 0.5], ["Zr", "2l", 0.5, 0.1686, 0.5], ["Zr", "2m", 0.2628, 0, 0.7365], ["Zr", "2n", 0.2501, 0.5, 0.2441], ["Zr", "4o", 0.2504, 0.375, 0.6256], ["Zr", "4o", 0.2602, 0.1335, 0.1325], ["Ge", "1a", 0, 0, 0], ["Ge", "2m", 0.2482, 0, 0.3887], ["Ge", "2n", 0.2484, 0.5, 0.8864], ["Ge", "4o", 0.248, 0.197, 0.8043], ["Ge", "4o", 0.2498, 0.3087, 0.3076]], "relaxed_in": "r²SCAN", "starting_structure": "a guess, made by putting other elements into another crystal's structure, and relaxing or resizing it with learned potentials"}, "ground_state": {"method": "r²SCAN", "program": "our DFT code", "energy_above_hull_meV_per_atom": 12, "magnetic_order": "none"}, "run_times": {"this_property": ["Our DFT code, r²SCAN single point with Bader charges (33 atoms, 144 k-points): 60 s on 16 vCPUs (AMD EPYC)."]}}